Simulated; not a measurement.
{"film": "amorphous In–Ga–Sn oxide (In:Ga:Sn = 4:1:1)", "defect": "one H in an oxygen vacancy", "series": "Single H atoms in oxygen vacancies in amorphous In–Ga–Sn oxide (In:Ga:Sn = 4:1:1), from site to site", "method": "Plane-wave PAW DFT in our DFT code, at the one k-point (¼, ¼, ¼) and at the film's own fixed lattice. r²SCAN found the structures, with the middle of a smooth cutoff at 330 eV in the searches and then at 540 eV. HSE06, DD-PBE0 and HISS are single points at those structures, at 510 eV. DD-PBE0 has 1/ε∞ = 0.254 of exact exchange, by the film's calculated ε∞, and HISS is a double range-separated hybrid. An even number of electrons was relaxed without spin, and then tested for a lower magnetic state in r²SCAN, but in the hybrids only at saddles with a narrow gap. \"HSE06, relaxed\" is no single point, but has each structure converged again in HSE06. At each charge DFT relaxed starting structures about the site, and for a full shell that stayed there a learned potential proposed more. The lowest form at the site was taken, which needn't be the lowest in the cell. Where hops were searched, it then settled, step by step, into any lower minimum that it reaches with its electrons kept, either over less than 0.2 eV or, if that minimum is no hop away, by a way no higher than its lowest hop. Values are for the settled form unless they say otherwise. Only forms with the H on metal were searched, and a hydroxyl beside trapped electrons may lie lower, as one did by 1.1 eV in r²SCAN in a cell of amorphous SnO₂. Further electrons count as the defect's if a metal within 4.2 Å of the H has a good share of them, so their trap may be a new bond beside it. Some starts at −1 moved metals, an O or the H by 1 to 3 Å to make room for one, and how fast such a form arises is unknown. The learned potential followed up only the first round of those starts, and only where that gave a new or lower form. A hop moves an O or H by over 1.5 Å to another site, or changes what an H is bonded to. It keeps any trapped electrons at every minimum and saddle on its way, and in r²SCAN has a barrier back of at least 0.15 eV. Its barrier is r²SCAN's highest saddle over the start, with no zero-point energy or correction for images. Where it has several, those within 0.1 eV of that one were tested too, and some lower ones, as where its prefactor is large. Its rate adds the waiting time over any of them that lengthens the wait by a quarter or more in some method. An untested one may still be the slowest. A rate is along that one way, and counts no time in any minimum but the start. A hop's end may fall further. A single hop may be undone, so these aren't the activation energies of diffusion. Climbing-image nudged elastic bands (NEBs) ran towards the likeliest neighbouring minima. A saddle was sought at each hump, and any that converged was relaxed down both sides, until saddles, or NEBs with no hump, joined the two ends, or a few rounds had run. The lowest hops found are given, with each sort of end in turn. Rates are from harmonic transition-state theory with quantum modes and no thermal expansion, times Skodje and Truhlar's tunnelling factor for a parabolic barrier. A prefactor is one saddle's rate divided by exp(−barrier/kT), so it includes the zero-point energy, which the barrier leaves out. Every method's rate has r²SCAN's prefactor, in which any other mode within 15 cm⁻¹ of zero counts as 15. The modes are the whole cell's, at the lower cutoff. Structures and charges are r²SCAN's. A metal counts as bonded to O and to H within 2.65 and 2.45 Å for In, 2.35 and 2.2 Å for Ga and 2.6 and 2.35 Å for Sn. A bond to O is broken or made if it passes that by 0.15 Å on both sides. Coordinates are in Å from the O, the vacant site, the H or the middle of two H.", "film's_making": "The film is modelled by 6 cubic and periodic cells of 155 atoms, with no surface and no hydrogen of their own. They're fully oxidised (In at +3, Ga at +3, Sn at +4), so no cation dopes them, and they have no carriers. A learned potential cooled each from a melt, at 30 K/ps from 1,900 to 700 K, at no pressure. Its cations began mixed at random, and cells so small can't show whether they would separate. r²SCAN relaxed the cells to zero pressure, though a cube keeps a shear stress, mostly of 1 to 2 GPa, and aged them: it put a vacancy (neutral, and +2) or a proton at each O, or a hydride beside each metal atom, relaxed, undid that and relaxed again, and kept forms that were over 0.04 eV lower with no O–O or metal–metal bond. A wider search can still find lower ones. A sputtered or ALD film isn't made so, and its structure may differ.", "known_errors": "A random sample of defects was repeated, across some tens of amorphous oxides of In or Sn with various other cations. At the same structures, 55 r²SCAN barriers differed in VASP by 0.04 eV (root mean square; 5% of their mean). Against the RPA at the same structures, 227 barriers differed by 14% of their mean in r²SCAN, 8% in HSE06, 7% in DD-PBE0 and 18% in HISS (root mean squares). On average r²SCAN's were 7% lower, and HISS's 7% higher. The following tests are of the same methods in amorphous In–Ga–Zn oxides, and not in this film. At 34 sites r²SCAN's search was repeated with twice the effort and another seed. Of their 50 lowest barriers, 37 stayed within 0.05 eV. The rest moved by a median of 24%, and three several-fold, mostly as the defect began in another form. At the full cutoff and with opposite finite differences, 12 hops' r²SCAN prefactors moved by 0.08 of a decade (root mean square; 20%), but the harmonic approximation itself wasn't tested. Converged again in cells eight times as large, in r²SCAN at the lower cutoff, 61 barriers moved by 0.10 eV (root mean square; 12% of their mean), and most where the defect rearranges the film widely. Nine more had saddles whose filled level lay over r²SCAN's conduction edge or within 0.3 eV of it, and at least four of those ionised. Even with their electrons kept at the defect, the nine fell by 25% on average (17% in HSE06 at those structures), and two by over 75%.", "lab_check": "Nothing that this method gives for defects in this film has been checked against measurements. Against six measured amorphous oxides with Sn or Mg, HSE06's gaps were on average 31% too narrow, and HISS's and DD-PBE0's 12 and 15% off (root mean squares). What follows is of the same method in oxides of In, Ga and Zn alone. We found no measured barrier or rate that is known to be this defect's, so these values are unchecked. Models of films' anneals and transistors' drift that were built on like calculations have missed their tests against measurements.", "cell": {"atoms": "In40 Ga10 Sn10 O95", "side_Å": 12.66, "film's_density_g/cm³": 6.61}, "site": "cell 5, site 76 (In3Ga), an O that was chosen at random, apart from its cell's others, but its defect then led to a lower form of the cell, in which it needn't be a typical one", "charges": [{"charge": "+1", "start": {"vacant_O_site_in_the_perfect_film": {"its_metals_(and_how_many_O_each_has)": "Ga at 1.97 Å (5 O), In at 2.18 Å (6 O), In at 2.22 Å (6 O), In at 2.25 Å (6 O)", "Bader_charge_e": -1.29, "electron's_potential_energy_over_the_mean_at_O_eV": -0.4}, "hydrogen_is": "H on metal", "hydrogen": [{"nearest_O_Å": 2.483, "its_metals": "In at 1.91 Å (5 O), In at 1.99 Å (5 O)", "Bader_charge_e": -0.43}]}, "search": "36 relaxations at neighbouring places, 12 NEBs and 16 saddles", "ionising": "It can give electrons to the conduction band, as it becomes a hydroxyl. In r²SCAN the lowest such way found has its top 0.78 eV over the start. That is only an upper bound, and has no rate, since the band lies well over its true edge at this k-point. That way is lower than any hop that was found at this charge, so in r²SCAN it would probably ionise first.", "hops": [{"hop": "from H on metal to a hydroxyl", "saddles_on_the_way": 1, "H_moves_Å": [2.82], "film's_change": {"furthest_move": "In by 1.36 Å", "move_over_0.5_Å": "1 In", "bonds_broken": "3 In–O and 1 Ga–O", "bonds_made": "1 In–O"}, "saddle": {"its_unstable_mode_moves_most": "H", "hydrogen": [{"nearest_O_Å": 1.492, "its_metals": "In at 1.82 Å (4 O), In at 2.09 Å (5 O)", "Bader_charge_e": -0.12}], "atoms_within_3.5_Å_of_the_moving_H_xyz": "H 0.00 0.00 0.00; O 0.82 1.19 0.38; In -0.33 -1.06 -1.44; In -1.29 1.57 0.50; O -0.74 0.91 2.60; O 1.15 -1.18 2.34; In -1.09 -1.12 2.53; O 1.19 -2.65 -0.70; O -0.84 0.43 -2.90; O 1.66 -0.83 -2.47; In 1.44 0.95 2.65; In 2.47 2.22 -0.24; O -2.01 -2.39 1.22; O -1.41 2.90 -1.12; In 2.41 -2.20 1.02", "imaginary_wavenumber_cm⁻¹": 1074}, "end": {"hydrogen_is": "a hydroxyl", "hydrogen": [{"nearest_O_Å": 0.979, "next_O_Å": 1.9, "between_those_O_Å": 2.84, "nearest_O's_metals": "In at 2.06 Å (4 O), In at 2.23 Å (5 O)", "Bader_charge_e": 0.61}], "trapped_electrons": {"of_the_highest_filled_level": "In with 3 O has 23% (and gains 0.76 e), In with 5 O has 13% (and gains 0.37 e)", "closest_of_those_metals": "In–In at 2.83 Å, against 3.22 in the perfect film"}}, "end_over_the_start_eV": {"r²SCAN": -0.41, "HSE06": -0.52, "DD-PBE0": -0.51, "HISS": -0.43, "HSE06, relaxed": -0.55}, "barrier_eV": {"r²SCAN": 1.34, "HSE06": 1.27, "DD-PBE0": 1.28, "HISS": 1.32, "HSE06, relaxed": 1.27}, "barrier's_range_across_methods": {"eV": 0.07, "percent_of_their_mean": 5}, "zero-point_change_eV": -0.02, "rates": {"100 °C": {"prefactor_THz": 24.0, "log10_of_the_rate_per_second": {"r²SCAN": -4.7, "HSE06": -3.8, "DD-PBE0": -3.9, "HISS": -4.4, "HSE06, relaxed": -3.7}, "range_in_decades": 0.9, "H's_rate_over_D's": 2.5}, "250 °C": {"prefactor_THz": 15.0, "log10_of_the_rate_per_second": {"r²SCAN": 0.3, "HSE06": 0.9, "DD-PBE0": 0.8, "HISS": 0.5, "HSE06, relaxed": 1.0}, "range_in_decades": 0.7, "H's_rate_over_D's": 1.8}, "400 °C": {"prefactor_THz": 13.0, "log10_of_the_rate_per_second": {"r²SCAN": 3.1, "HSE06": 3.6, "DD-PBE0": 3.5, "HISS": 3.2, "HSE06, relaxed": 3.6}, "range_in_decades": 0.5, "H's_rate_over_D's": 1.6}}}, {"hop": "from H on metal to a hydroxyl", "saddles_on_the_way": 2, "H_moves_Å": [2.7], "film's_change": {"furthest_move": "O by 0.74 Å", "move_over_0.5_Å": "3 O and 2 In", "bonds_broken": "3 In–O", "bonds_made": "1 In–O"}, "saddle": {"its_unstable_mode_moves_most": "H", "hydrogen": [{"nearest_O_Å": 1.6, "its_metals": "In at 1.81 Å (4 O)", "Bader_charge_e": -0.06}], "atoms_within_3.5_Å_of_the_moving_H_xyz": "H 0.00 0.00 0.00; O 0.26 -1.14 -1.09; In 1.44 1.07 0.19; Ga -2.09 -0.85 1.29; In 1.10 -2.36 0.33; O 2.58 -0.76 0.71; O -2.55 0.98 0.66; O 0.84 2.20 -1.57; O -2.50 -1.38 -0.51; O -0.70 -0.75 2.75; O -0.93 -2.61 1.20; Sn -1.33 -1.90 -2.16; O -1.65 -0.02 -2.97; Sn -0.26 1.42 -3.14", "imaginary_wavenumber_cm⁻¹": 1085}, "end": {"hydrogen_is": "a hydroxyl", "hydrogen": [{"nearest_O_Å": 0.972, "next_O_Å": 2.15, "between_those_O_Å": 2.71, "nearest_O's_metals": "In at 2.15 Å (5 O), Sn at 2.21 Å (6 O)", "Bader_charge_e": 0.55}], "trapped_electrons": {"of_the_highest_filled_level": "In with 4 O has 17% (and gains 0.55 e), In with 5 O has 11% (and gains 0.33 e), In with 5 O has 4% (and gains 0.09 e)", "closest_of_those_metals": "In–In at 2.95 Å, against 3.22 in the perfect film"}}, "end_over_the_start_eV": {"r²SCAN": -0.05, "HSE06": -0.06, "DD-PBE0": -0.03, "HISS": 0.15}, "barrier_eV": {"r²SCAN": 1.5, "HSE06": 1.57, "DD-PBE0": 1.59, "HISS": 1.73}, "barrier's_range_across_methods": {"eV": 0.23, "percent_of_their_mean": 14}, "zero-point_change_eV": -0.02, "rates": {"100 °C": {"prefactor_THz": 41.0, "log10_of_the_rate_per_second": {"r²SCAN": -6.6, "HSE06": -7.5, "DD-PBE0": -7.8, "HISS": -9.7}, "range_in_decades": 3.1, "H's_rate_over_D's": 2.5}, "250 °C": {"prefactor_THz": 23.0, "log10_of_the_rate_per_second": {"r²SCAN": -1.1, "HSE06": -1.7, "DD-PBE0": -1.9, "HISS": -3.3}, "range_in_decades": 2.2, "H's_rate_over_D's": 1.8}, "400 °C": {"prefactor_THz": 19.0, "log10_of_the_rate_per_second": {"r²SCAN": 2.1, "HSE06": 1.5, "DD-PBE0": 1.4, "HISS": 0.3}, "range_in_decades": 1.7, "H's_rate_over_D's": 1.6}}, "notes": ["At the saddle, relaxing in HSE06 led to another structure, with a move of 0.7 Å, so that has no value.", "At the end, in r²SCAN, the highest filled level lies over the conduction edge or within 0.3 eV of it, so in a larger cell the band may take its electrons.", "At the end, relaxing in HSE06 led to another structure, with a move of 0.6 Å, so that has no value."]}, {"hop": "H moves among the metals", "saddles_on_the_way": 1, "H_moves_Å": [3.92], "film's_change": {"furthest_move": "O by 0.98 Å", "move_over_0.5_Å": "5 O and 1 In", "bonds_broken": "2 In–O and 1 Ga–O", "bonds_made": "4 In–O"}, "saddle": {"its_unstable_mode_moves_most": "H", "hydrogen": [{"nearest_O_Å": 2.321, "its_metals": "Ga at 1.71 Å (4 O)", "Bader_charge_e": -0.43}], "atoms_within_3.5_Å_of_the_moving_H_xyz": "H 0.00 0.00 0.00; Ga -1.09 0.66 -1.14; O -0.10 2.25 -0.56; O -0.46 -0.73 -2.29; O 0.48 -1.35 2.25; In 2.00 1.63 -0.82; In 2.29 -1.10 1.18; O 1.62 -2.31 -0.31; O -1.34 -2.56 -0.29; Ga 0.02 -2.51 -1.57; O -2.96 0.52 -0.54; O 2.70 0.94 1.20; O 0.35 1.99 2.49; In -1.19 -2.42 1.80", "imaginary_wavenumber_cm⁻¹": 379}, "end": {"hydrogen_is": "H on metal", "hydrogen": [{"nearest_O_Å": 2.476, "its_metals": "Ga at 1.58 Å (3 O), In at 2.26 Å (5 O)", "Bader_charge_e": -0.42}]}, "end_over_the_start_eV": {"r²SCAN": 1.28, "HSE06": 1.55, "DD-PBE0": 1.56, "HISS": 1.86, "HSE06, relaxed": 1.52}, "barrier_eV": {"r²SCAN": 1.78, "HSE06": 2.04, "DD-PBE0": 2.05, "HISS": 2.4, "HSE06, relaxed": 2.04}, "barrier's_range_across_methods": {"eV": 0.62, "percent_of_their_mean": 30}, "zero-point_change_eV": -0.07, "rates": {"100 °C": {"prefactor_THz": 8.1, "log10_of_the_rate_per_second": {"r²SCAN": -11.2, "HSE06": -14.6, "DD-PBE0": -14.8, "HISS": -19.5, "HSE06, relaxed": -14.7}, "range_in_decades": 8.4, "H's_rate_over_D's": 1.4}, "250 °C": {"prefactor_THz": 5.4, "log10_of_the_rate_per_second": {"r²SCAN": -4.4, "HSE06": -6.9, "DD-PBE0": -7.0, "HISS": -10.4, "HSE06, relaxed": -6.9}, "range_in_decades": 6.0, "H's_rate_over_D's": 1.4}, "400 °C": {"prefactor_THz": 4.6, "log10_of_the_rate_per_second": {"r²SCAN": -0.7, "HSE06": -2.6, "DD-PBE0": -2.7, "HISS": -5.3, "HSE06, relaxed": -2.6}, "range_in_decades": 4.6, "H's_rate_over_D's": 1.3}}}]}], "note_on_the_runs": "A run of rough relaxations has up to four, with the time of all and the steps of the longest.", "run_times": ["rough r²SCAN relaxations of a search, in our DFT code, 27 runs (155 atoms): 549 to 2,886 s each on 4 vCPUs (AMD EPYC, Intel Xeon).", "rough r²SCAN bands, with their saddles and descents, in our DFT code, 36 runs (155 atoms): 239 to 9,557 s each on 4 vCPUs (AMD EPYC, Intel Xeon).", "r²SCAN saddle search and single point, in our DFT code, 4 runs (155 atoms): 188 to 575 s each on 8 vCPUs (AMD EPYC, Intel Xeon).", "single points in HSE06, DD-PBE0, HISS, with the search for lower states, in our DFT code, 6 runs (155 atoms): 37 to 110 s each on one H100.", "HSE06 saddle search and single point, in our DFT code, 3 runs (155 atoms): 44 to 49 s each on one H100.", "r²SCAN relaxation and single point, in our DFT code, 3 runs (155 atoms): 269 to 542 s each on 8 vCPUs (Intel Xeon).", "HSE06 relaxation and single point, in our DFT code, 3 runs (155 atoms): 23 to 44 s each on one H100.", "the whole cell's rough r²SCAN force constants, by finite differences, in our DFT code, 4 runs (155 atoms): 158 to 178 s each on one H100."]}